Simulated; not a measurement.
{"formula": "Fr2RbBr3", "space_group": "P-3m1", "property": "effective masses", "method": {"name": "r²SCAN+rVV10 without spin–orbit coupling or phonons, as the bare bands' conductivity masses, averaged over each edge's carriers at 300 K", "program": "The DFT code and BoltzTraP2 26.3.1"}, "notes": ["A carrier's mass is the harmonic mean over directions.", "The distance to the next band is the least at one k-point, among the states within 0.1 eV of the edge.", "Spin–orbit coupling on its heavy atoms can change the masses markedly.", "The remaining notes are on the crystal's structure and ground state.", "Nearly all the compounds of Fr from which the hull is built are copies of like elements' compounds, so a missing competing phase is likelier than usual.", "The gap of a halide in r²SCAN+rVV10 is typically 25 to 35% too narrow, by our tests.", "With spin–orbit coupling a gap in r²SCAN+rVV10 is usually too narrow, so it needn't be nearer the real one than the gap without."], "caution": "Some of these results are doubtful; see the notes after them.", "values": {"electron_mass_mₑ": 0.36, "electron_masses_by_direction_mₑ": {"in the ab plane": 0.35, "along c": 0.37}, "electron_density_of_states_mass_mₑ": 0.35, "effective_density_of_conduction_states_at_300_K_per_cm3": 5.2e+18, "conduction_bottom_at": "Γ", "distance_to_the_next_conduction_band_eV": 1.32, "hole_mass_mₑ": 5.8, "hole_masses_by_direction_mₑ": {"in the ab plane": 6.5, "along c": 4.8}, "hole_density_of_states_mass_mₑ": 17, "effective_density_of_valence_states_at_300_K_per_cm3": 1.8e+21, "valence_top_at": "Γ", "distance_to_the_next_valence_band_eV": 0.0}, "structure": {"cell": {"a": 5.053, "c": 12.607}, "sites": [["Fr", "2d", "1/3", "2/3", 0.3238], ["Rb", "1a", 0, 0, 0], ["Br", "1b", 0, 0, 0.5], ["Br", "2d", "1/3", "2/3", 0.8528]], "relaxed_in": "r²SCAN+rVV10", "starting_structure": "a guess, made by putting other elements into another crystal's structure, with its cell estimated from like compounds, by learned potentials and a fit to DFT's volumes"}, "ground_state": {"method": "r²SCAN+rVV10", "program": "dft", "energy_above_hull_meV_per_atom": 42, "magnetic_order": "none"}, "notes_on_the_results": {"notes": ["With spin–orbit coupling the valence top is at M, so the holes' masses may differ from these."], "on_the_method": {"known_error": "We have no test on bands as narrow as its holes', whose masses depend strongly on the functional, and whose real carriers often hop as small polarons, while in our tests the electrons' masses of 12 semiconductors were 8% off HSE06's."}}, "run_times": {"this_property": ["r²SCAN+rVV10 single point with band energies, 2 runs (6 atoms, 50 k-points): 30 s (bands at 31 k-points) and 66 s (bands at 85 k-points) on 4 vCPUs (Intel Xeon).", "r²SCAN+rVV10 single point with band energies, 4 runs (6 atoms, 50 k-points): from 21 s (bands at 203 k-points) to 34 s (bands at 260 k-points) on 16 vCPUs (Intel Xeon), summing to 1.8 min.", "BoltzTraP2, band interpolation and Boltzmann transport (6 atoms, 9 bands, 547 irreducible k-points): 16 s on 4 vCPUs (AMD EPYC).", "Together these used 36 vCPU-minutes."]}}